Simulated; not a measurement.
{"material": "P4/nmm ZrSiSe(001) on Fd-3m Y₂Ti₂O₇(100)", "family": "metals on semiconductors and insulators", "design": {"substrate": "Y2Ti2O7", "film": "ZrSiSe", "fit": 1}, "method": "One abrupt interface between two stoichiometric slabs in vacuum, at 0 K, with the film strained to the substrate. Indices are on the axes of each space group's standard setting. Each crystal was relaxed beforehand in r²SCAN+rVV10 in VASP. The learned potential PET-MAD ranked its faces and endings, and with D3 chose the arrangement, and but for magnetic metals and some other magnets set the film's thinning and inner displacements and each slab's far face, which DFT holds as they are. r²SCAN+rVV10 in our DFT code (PAW, 480 eV, dipole correction) relaxed up to 6 Å on each side of the interface, and the same atoms of each slab alone, for up to three pairs of endings. The values are those of the pair with the highest work of separation less the cost of its two cuts, which is the potential's less what the bare slabs gain in DFT. Band edges are those of the unstrained bulk crystals in HSE06, plus any spin–orbit shift from r²SCAN in VASP, lined up by the atoms' potentials in each slab's middle, and followed to the interface along any field there.", "check_against_measurements": {"summary": "The barriers were compared with published measurements on 249 pairs, whatever face was measured and with a pair's two barriers related by its measured gap, and were 0.45 eV off for electrons and 0.53 for holes (root mean square), with the largest misses on wide gaps. Their differences between two substrates under one metal beat predicting none, though for electrons only narrowly without the gaps of over 5 eV, but those between two metals on one substrate didn't: they were 0.44 eV off against 0.38, though 70% of those measured at 0.2 eV or more had the right sign. The works were compared with those of 62 pairs, mostly from liquid drops on ceramics or glass and then raised by 28% (the median by which the solid metals' calculated surface energies exceed their liquids' measured surface tensions), and were 0.76 J/m² too high on average, most of all on nitrides, SiC and diamond, and their differences were worse than predicting none (1.04 against 0.54 J/m²). The dipole is unchecked. Where two metals' barriers were calculated to differ by 0.65 eV or more, the measured difference was typically a third of that, so a ranking of metals is the calculation's, and may not hold in real contacts. The 25 electron barriers that were calculated at 0.6 eV or less, with 1.5 eV or more for holes, were 0.5 eV too low on average. About a fifth of the library was added after this comparison: most of its magnets, ordered alloys and semimetals, every crystal of over 24 atoms, and those with Pr, Nd or a noble gas. Eleven electron barriers with those metals, seven of them Cr's, were then 0.77 eV off, or 0.43 without Cr on BN, which was 2.2 eV too low. Three more were stopped unfinished.", "properties": {"electron barrier": {"bar": "missed, with an error in a change of substrate of 0.63 eV, against a bar of 0.40 and 1.31 for predicting no change", "least_change_taken_as_resolved": "0.65 eV"}, "hole barrier": {"bar": "missed, with an error in a change of substrate of 0.80 eV, against a bar of 0.40 and 1.71 for predicting no change", "least_change_taken_as_resolved": "0.8 eV"}}, "failed": {"a barrier's change between two metals on one substrate": "an error of 0.44 eV, against a bar of 0.40 and 0.38 for predicting no change", "work of separation": "an error in a change of 1.04 J/m², against a bar of 0.45 and 0.54 for predicting no change"}}, "known_limit": "Against measurements of liquid metals on crystals with a gap, this method's works of separation did worse than predicting no change. They are those of ideal, clean faces, and can be many times the measured ones, above all on diamond, SiC and nitrides. Our DFT code often warns that a k-mesh, which is shifted off Γ, lacks the crystal's symmetry. For 107 bulk crystals with that warning, the HSE06 gaps were within 0.1 eV of VASP's. Its effect on the slabs is untested.", "warnings": ["Nothing tests how far the two crystals would react in time, or whether this interface could be grown. Other faces, endings or oxygen contents can give very different values."], "caution": "Some of these results are doubtful; see the notes after them.", "substrate": {"formula": "Y2Ti2O7", "space_group": "Fd-3m", "lattice_lengths_A": [10.079, 10.079, 10.079], "face": "(100)", "cells_in_the_ending": 1, "outer_planes_before_relaxing": "O, YTi at 1.3 Å, O at 2.1 Å, O₄ at 2.5 Å (the cut goes through a plane of O₅, and leaves it partly filled, with O)", "on_the_relaxed_bare_face": "each element's outermost atom lies at a depth of 0.0 Å for O, 1.2 Å for Y and 1.2 Å for Ti", "hse06_gap_eV": 4.5, "r2scan_rvv10_gap_without_spin_orbit_coupling_eV": 3.29, "spin_orbit_coupling_included": true, "bare_ionisation_energy_eV": 7.15, "bare_electron_affinity_eV": 2.65}, "film": {"formula": "ZrSiSe", "space_group": "P4/nmm", "lattice_lengths_A": [3.61, 3.61, 8.538], "face": "(001)", "cells_in_the_ending": 1, "outer_planes_before_relaxing": "Se, Zr at 1.0 Å", "on_the_relaxed_bare_face": "each element's outermost atom lies at a depth of 0.0 Å for Se, 1.1 Å for Zr and 3.3 Å for Si", "note": "The lattice lengths are the unstrained crystal's, and the bare levels the strained film's.", "bare_work_function_eV": 4.86}, "fit": "4 cells of ZrSiSe(001) on 1 of Y₂Ti₂O₇(100), with [010] along [011], in 50.8 Å² and 136 atoms; the film is strained by −1.3% and −1.3% in the plane and +1.9% along its normal", "values": {"electron_barrier_eV": 1.71, "hole_barrier_eV": 2.79, "work_of_separation_J_per_m2": 0.72, "shortest_distance_across_A": 2.17, "interface_dipole_eV": 0.5}, "standard_errors": {}, "definitions": {"electron_barrier_eV": "The substrate's conduction edge less the Fermi level.", "hole_barrier_eV": "The Fermi level less the substrate's valence edge.", "work_of_separation_J_per_m2": "The energy to part the interface into two relaxed slabs, with the film still strained.", "shortest_distance_across_A": "The shortest distance between an atom of the substrate and one of the film.", "interface_dipole_eV": "How far joining raises the film's levels against the substrate's, from where a common vacuum level puts them."}, "search": ["the learned potential PET-MAD, with D3's dispersion, relaxed 32 placings of 2 pairs of endings, and has a work of separation of 0.83 J/m² for this one", "Y₂Ti₂O₇ ends, before relaxing and in one cell of its face, in O, YTi at 1.3 Å, O at 2.1 Å, O₄ at 2.5 Å (the cut goes through a plane of O₅, and leaves it partly filled, with O)", "ZrSiSe ends, before relaxing and in one cell of its face, in Se, Zr at 1.0 Å"], "other_endings": ["in the same DFT with Y₂Ti₂O₇ ending in O₂, YTi at 1.3 Å, O at 2.1 Å, O₃ at 2.5 Å (the cut goes through a plane of O₅, and leaves it partly filled, with O₂), which ranks 0.06 J/m² behind: electron barrier 0.46 eV, hole barrier 4.05 eV, dipole −0.03 eV and work of separation 0.79 J/m², with a bare ionisation energy of 8.94 eV for Y₂Ti₂O₇ and Zr–O nearest across (its joined cell's furthest atom, of Ti, moved 0.41 Å; less sure, for charge in r²SCAN's own bands)"], "bonding": "shortest distance across 2.17 Å (Zr–O, the film's atom first); contacts within 1.17 times their covalent radii and 0.7 Å of both atoms' shortest: Zr–O 2.0 per nm² at 2.17 Å, Se–Ti 2.0 per nm² at 2.94 Å, Se–Y 3.9 per nm² at 3.07–3.15 Å", "structure": {"cell_A": [[7.127, 0.0, 0.0], [0.0, 7.127, 0.0], [0.0, 0.0, 51.84]], "symbols": "O Y Ti O O O O O O Y Y Ti Ti O O O O O O O Y Y Ti Ti O O O O O O O Y Y Ti Ti O O O O O O O Y Y Ti Ti O O O O O O O Y Y Ti Ti O O O O O O O Y Y Ti Ti O O O O O O O Y Y Ti Ti O O O O O O Y Ti O Se Zr Si Si Zr Se Se Zr Si Si Zr Se Se Zr Si Si Zr Se Se Zr Si Si Zr Se Se Zr Si Si Zr Se Se Zr Si Si Zr Se Se Zr Si Si Zr Se Se Zr Si Si Zr Se", "substrate_atoms": 88, "positions_from_the_learned_potential_A": [[1.93, 5.84, 6.58], [2.17, 3.99, 7.84], [1.79, 7.1, 7.84], [0.15, 0.42, 8.45], [0.3, 3.69, 8.75], [2.77, 1.56, 8.32], [4.84, 6.04, 8.89], [2.01, 5.83, 9.12], [3.58, 3.69, 9.48], [6.82, 5.61, 9.72], [7.1, 2.03, 10.12], [3.46, 1.92, 10.11], [3.73, 5.54, 10.16], [3.56, 0.15, 11.02], [7.11, 0.08, 11.27], [5.07, 2.2, 11.1], [2.23, 5.06, 11.49], [5.13, 5.12, 11.34], [2.0, 2.16, 11.14], [7.12, 3.55, 11.91], [5.39, 0.02, 12.61], [1.77, 7.1, 12.55], [1.79, 3.69, 12.59], [5.38, 3.6, 12.62], [3.56, 3.56, 13.4], [3.56, -0.0, 13.85], [5.67, 5.02, 13.85], [1.46, 2.1, 13.85], [5.67, 2.1, 13.85], [1.46, 5.02, 13.85], [7.13, -0.0, 14.31], [3.56, 1.78, 15.11], [3.56, 5.35, 15.11], [-0.0, 5.35, 15.11], [-0.0, 1.78, 15.11], [-0.0, 3.56, 15.92], [3.56, 3.56, 16.37], [1.46, 5.67, 16.37], [5.67, 1.46, 16.37], [1.46, 1.46, 16.37], [5.67, 5.67, 16.37], [3.56, -0.0, 16.83], [1.78, 3.56, 17.63], [5.35, 3.56, 17.63], [5.35, -0.0, 17.63], [1.78, -0.0, 17.63], [0.0, 0.0, 18.44], [7.13, 3.56, 18.89], [2.1, 1.46, 18.89], [5.02, 5.67, 18.89], [2.1, 5.67, 18.89], [5.02, 1.46, 18.89], [3.56, 3.56, 19.35], [0.0, 5.35, 20.15], [0.0, 1.78, 20.15], [3.56, 1.78, 20.15], [3.56, 5.35, 20.15], [3.56, -0.0, 20.96], [0.0, 0.0, 21.41], [5.02, 2.1, 21.41], [2.1, 5.02, 21.41], [5.02, 5.02, 21.41], [2.1, 2.1, 21.41], [-0.0, 3.56, 21.87], [5.33, 0.04, 22.69], [1.81, 7.11, 22.65], [1.81, 3.53, 22.63], [5.35, 3.44, 22.67], [3.55, 3.57, 23.39], [3.56, 7.09, 23.96], [5.57, 5.01, 24.07], [1.54, 2.04, 23.9], [5.73, 2.09, 23.84], [1.51, 4.99, 24.13], [7.12, 7.04, 24.28], [3.36, 1.64, 25.42], [3.54, 5.15, 25.12], [7.02, 5.26, 25.1], [0.2, 1.64, 25.16], [0.04, 3.51, 25.79], [3.91, 3.52, 26.47], [5.64, 1.35, 26.28], [1.4, 1.19, 26.36], [6.28, 5.66, 26.88], [3.74, 6.8, 26.75], [5.77, 3.28, 27.46], [5.32, 0.02, 27.47], [5.63, 1.37, 28.8], [5.74, 4.97, 45.26], [0.4, 6.75, 44.1], [5.74, 6.75, 41.95], [0.4, 4.97, 41.95], [5.74, 4.97, 39.79], [0.4, 6.75, 38.73], [5.74, 4.97, 36.48], [0.4, 6.75, 35.42], [5.74, 6.76, 33.25], [0.39, 4.97, 33.29], [5.76, 4.98, 31.16], [0.47, 6.68, 29.96], [2.18, 4.97, 45.26], [3.96, 6.75, 44.1], [2.18, 6.75, 41.95], [3.96, 4.97, 41.95], [2.18, 4.97, 39.79], [3.96, 6.75, 38.73], [2.18, 4.97, 36.48], [3.96, 6.75, 35.42], [2.18, 6.76, 33.28], [3.96, 4.97, 33.29], [2.16, 4.98, 31.17], [3.9, 6.64, 30.01], [5.74, 1.4, 45.26], [0.4, 3.19, 44.1], [5.74, 3.19, 41.95], [0.4, 1.41, 41.95], [5.74, 1.41, 39.79], [0.4, 3.19, 38.73], [5.74, 1.41, 36.48], [0.4, 3.19, 35.42], [5.74, 3.18, 33.25], [0.39, 1.41, 33.24], [5.74, 1.39, 30.92], [0.45, 3.27, 29.96], [2.18, 1.4, 45.26], [3.96, 3.19, 44.1], [2.18, 3.19, 41.95], [3.96, 1.41, 41.95], [2.18, 1.41, 39.79], [3.96, 3.19, 38.73], [2.18, 1.41, 36.48], [3.96, 3.19, 35.42], [2.17, 3.18, 33.27], [3.97, 1.41, 33.24], [2.17, 1.4, 31.11], [3.9, 3.29, 30.0]], "relaxed_positions_A": [[1.93, 5.84, 6.58], [2.17, 3.99, 7.84], [1.79, 7.1, 7.84], [0.15, 0.42, 8.45], [0.3, 3.69, 8.75], [2.77, 1.56, 8.32], [4.84, 6.04, 8.89], [2.01, 5.83, 9.12], [3.58, 3.69, 9.48], [6.82, 5.61, 9.72], [7.1, 2.03, 10.12], [3.46, 1.92, 10.11], [3.73, 5.54, 10.16], [3.56, 0.15, 11.02], [7.11, 0.08, 11.27], [5.07, 2.2, 11.1], [2.23, 5.06, 11.49], [5.13, 5.12, 11.34], [2.0, 2.16, 11.14], [7.12, 3.55, 11.91], [5.39, 0.02, 12.61], [1.77, 7.1, 12.55], [1.79, 3.69, 12.59], [5.38, 3.6, 12.62], [3.56, 3.56, 13.4], [3.56, 0.0, 13.85], [5.67, 5.02, 13.85], [1.46, 2.1, 13.85], [5.67, 2.1, 13.85], [1.46, 5.02, 13.85], [7.13, 0.0, 14.31], [3.56, 1.78, 15.11], [3.56, 5.35, 15.11], [0.0, 5.35, 15.11], [0.0, 1.78, 15.11], [0.0, 3.56, 15.92], [3.56, 3.56, 16.37], [1.46, 5.67, 16.37], [5.67, 1.46, 16.37], [1.46, 1.46, 16.37], [5.67, 5.67, 16.37], [3.56, 0.0, 16.83], [1.78, 3.56, 17.63], [5.35, 3.56, 17.63], [5.35, 0.0, 17.63], [1.78, 0.0, 17.63], [0.0, 0.0, 18.44], [7.13, 3.56, 18.89], [2.1, 1.46, 18.89], [5.02, 5.67, 18.89], [2.1, 5.67, 18.89], [5.02, 1.46, 18.89], [3.56, 3.56, 19.35], [0.0, 5.35, 20.15], [0.0, 1.78, 20.15], [3.56, 1.78, 20.15], [3.56, 5.35, 20.15], [3.56, 0.0, 20.96], [0.0, 0.0, 21.41], [5.02, 2.1, 21.41], [2.1, 5.02, 21.41], [5.02, 5.02, 21.41], [2.1, 2.1, 21.41], [0.0, 3.56, 21.87], [5.33, 0.05, 22.69], [1.81, 7.12, 22.66], [1.81, 3.54, 22.64], [5.35, 3.45, 22.68], [3.55, 3.58, 23.37], [3.56, 7.08, 23.96], [5.58, 5.01, 24.06], [1.54, 2.04, 23.9], [5.73, 2.08, 23.83], [1.51, 4.98, 24.13], [7.12, 7.03, 24.27], [3.35, 1.62, 25.45], [3.54, 5.15, 25.12], [7.02, 5.26, 25.11], [0.19, 1.63, 25.16], [0.02, 3.5, 25.78], [3.91, 3.5, 26.45], [5.63, 1.33, 26.26], [1.38, 1.19, 26.37], [6.26, 5.65, 26.87], [3.72, 6.8, 26.75], [5.76, 3.26, 27.47], [5.3, 0.02, 27.48], [5.63, 1.38, 28.77], [5.73, 4.97, 45.27], [0.39, 6.76, 44.11], [5.73, 6.76, 41.96], [0.38, 4.98, 41.96], [5.73, 4.98, 39.81], [0.38, 6.76, 38.74], [5.73, 4.98, 36.5], [0.38, 6.76, 35.44], [5.73, 6.78, 33.25], [0.37, 4.98, 33.29], [5.73, 4.99, 31.15], [0.44, 6.69, 29.98], [2.17, 4.97, 45.27], [3.95, 6.76, 44.11], [2.16, 6.76, 41.96], [3.95, 4.98, 41.96], [2.16, 4.98, 39.81], [3.95, 6.76, 38.74], [2.16, 4.98, 36.5], [3.95, 6.76, 35.44], [2.16, 6.77, 33.28], [3.95, 4.98, 33.29], [2.15, 4.98, 31.16], [3.9, 6.67, 30.02], [5.73, 1.41, 45.27], [0.39, 3.19, 44.11], [5.73, 3.19, 41.96], [0.38, 1.41, 41.96], [5.73, 1.41, 39.81], [0.38, 3.2, 38.74], [5.73, 1.41, 36.5], [0.38, 3.2, 35.44], [5.73, 3.18, 33.25], [0.37, 1.41, 33.24], [5.72, 1.41, 30.94], [0.43, 3.27, 29.96], [2.17, 1.41, 45.27], [3.95, 3.19, 44.11], [2.16, 3.19, 41.96], [3.95, 1.41, 41.96], [2.16, 1.41, 39.81], [3.95, 3.2, 38.74], [2.16, 1.41, 36.5], [3.95, 3.2, 35.44], [2.16, 3.18, 33.27], [3.95, 1.41, 33.23], [2.16, 1.4, 31.09], [3.88, 3.28, 30.0]], "largest_force_eV_per_A": 0.011}, "notes_on_the_results": {"warnings": ["Y₂Ti₂O₇'s bare levels, and so the dipole, are those of its partly filled plane, and may be far from a real surface's. So may the line-up, where the crystals hardly bond.", "ZrSiSe has few states at its Fermi level, which its faces, strain or doping can therefore move, and it's calculated without spin–orbit coupling."]}, "run_times": ["structure search with the learned potential PET-MAD and D3 (136 atoms): 421 s on 16 vCPUs (AMD EPYC).", "r²SCAN+rVV10 potentials and edges of a bulk crystal in our DFT code (22 atoms): 8 s on 16 vCPUs (AMD EPYC).", "HSE06 band edges of a bulk crystal in our DFT code (22 atoms): 8 s on 60 vCPUs (AMD EPYC).", "r²SCAN+rVV10 relaxation of a slab in our DFT code, 5 runs (48 to 136 atoms): 31 to 344 s each on 16 vCPUs (AMD EPYC, Intel Xeon).", "r²SCAN+rVV10 single point of a slab in our DFT code, 2 runs (136 atoms): 288 to 577 s each on 60 vCPUs (AMD EPYC, Intel Xeon).", "r²SCAN+rVV10 single point of a slab in our DFT code, 3 runs (48 to 88 atoms): 82 to 497 s each on 16 vCPUs (AMD EPYC, Intel Xeon)."]}